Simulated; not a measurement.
{"series": "180° walls in monolayers of SnS's type, with X and Te above, Pb and Te below", "what_changes": "the element X", "about": "These values are gathered from the members' own records, and the series may have further members that aren't given here. A pair of members is compared in the methods that have both. The methods disagree on it if two put it in opposite orders, each by more than any stated margin, and it's otherwise too close to tell if one is within that margin. Signs are counted likewise. A percentage is null where the mean size is within the margin. Agreement between methods doesn't show that they're right.", "quantities": [{"quantity": "the lower wall's energy in the wider stripes, in meV/Å", "methods_and_checks": ["Plane-wave PAW DFT in VASP, for free-standing layers with static nuclei, each in its method's own structure. Each layer's type of structure is assumed, and it may never have been made in that form. These walls weren't checked against measurements."], "members": [{"member": "PbGeTe₂ (Ge and Te above, Pb and Te below)", "r²SCAN+rVV10": 51.88, "PBEsol": 27.75, "LDA": 26.32}, {"member": "PbSnTe₂ (Sn and Te above, Pb and Te below)", "note": "Its own record lists a doubt."}]}]}